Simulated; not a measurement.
{"material": "perovskite SrTiO₃ with 4 Ba for Sr in 8 formula units, with its cations in a quasi-random order, stress-free", "wanted": "its energy against competing phases", "series": ["perovskite SrTiO₃ with n times 1 Ba for Sr, with its cations in a quasi-random order, stress-free: the share changes", "perovskite SrTiO₃ with 4 M for Sr in 8 formula units, with its cations in a quasi-random order, stress-free: M changes", "perovskite SrMO₃ with 4 Ba for Sr in 8 formula units, with its cations in a quasi-random order, stress-free: M changes"], "method": "Plane-wave PAW DFT in VASP 6.6.1 (a patched build, r10), at 0 K and without spin, in a neutral periodic cell, Sr₄Ba₄Ti₈O₂₄. It has a cutoff of 600 eV, mostly the GW potentials, a correction for Pulay stress, and 8 k-points, moved a quarter of a step off Γ. Its cations' order is the one in that cell whose pair correlations are nearest to a random alloy's. The learned potential PET-MAD searched for distortions from 34 shaken starts, and PBEsol relaxed its lowest 2 minima and went on from the lowest. As the cell repeats, its added Ba atoms form an endless network of sites under 4 Å apart. Each functional relaxed the atoms and the lattice itself, and went on downhill wherever a vibration at Γ was unstable, alone or with a strain, whose stiffness was taken from the learned potential. So only distortions with this cell's period were tried. Each other phase has its own search and relaxations, in a cell and on a k-mesh of its own. HSE06's energies are for the r²SCAN+rVV10 structures, as PBEsol's on a fine k-mesh plus the hybrid's change from it on a coarse one.", "definitions": "A formula unit is that of the undoped host, SrTiO₃, with its share of any added or missing atoms. Energies have no zero-point or thermal part, and no surfaces. A cell's framework is the bonds of the cations on Ti's sites, up to 1.3 times each one's mean length. The cell counts as its phase while it keeps most of the ideal framework's bonds, gains few others, and keeps roughly its shape, so it may be tilted, distorted, or rebuilt around a dopant. Coordinations are Hoppe's effective ones. Other compounds of these elements, which weren't tried, may lie lower.", "known_errors": ["These energies have no check against measurements for such oxides.", "In four cases, finer k-meshes moved these energies by up to 1.5 meV per formula unit (6% of that difference), and HSE06's by up to 4 meV (1% of that one).", "A doped cell is one arrangement, and not an average over them. So the arrangement, and the cell's shape, can decide the sign of a change, and of a trend with the share.", "The learned potential slightly favours polar forms. Of the first 135 cells that were searched again from another seed, two ended lower, by 1 and 4 meV per formula unit. "], "a_formula_unit_could_split_into": {"perovskite SrTiO₃": 0.5, "perovskite BaTiO₃": 0.5}, "its energy over the compounds into which it could split, in meV per formula unit": {"r²SCAN+rVV10": 21.4, "PBEsol": 16.9, "LDA": 18.9, "HSE06": 22.6, "methods_agree_on_the_sign": "yes"}, "each_phase_in_r²SCAN+rVV10": {"perovskite": {"space_group": "Cc", "a_b_c_A": [3.947, 3.947, 3.957], "volume_per_formula_unit_A3": 61.64, "mean_bond_A_and_coordination": {"Sr": [2.763, 11.8], "Ba": [2.814, 11.9], "Ti": [1.955, 5.6]}, "framework's_bonds": {"ideal": 48, "lost": 0, "new": 0}, "largest_shift_from_an_ideal_site_A": 0.15, "HSE06_gap_eV": 3.6}, "perovskite SrTiO₃": {"space_group": "Cc", "a_b_c_A": [3.899, 3.899, 3.894], "volume_per_formula_unit_A3": 59.2, "mean_bond_A_and_coordination": {"Sr": [2.743, 11.7], "Ti": [1.949, 5.9]}, "framework's_bonds": {"ideal": 24, "lost": 0, "new": 0}, "largest_shift_from_an_ideal_site_A": 0.13, "HSE06_gap_eV": 3.49}, "perovskite BaTiO₃": {"space_group": "R3m", "a_b_c_A": [4.005, 4.005, 4.007], "volume_per_formula_unit_A3": 64.27, "mean_bond_A_and_coordination": {"Ba": [2.829, 11.9], "Ti": [1.952, 5.1]}, "framework's_bonds": {"ideal": 24, "lost": 0, "new": 0}, "largest_shift_from_an_ideal_site_A": 0.19, "HSE06_gap_eV": 3.87}}, "run_times": ["a search with the learned potential PET-MAD, 3 runs (20 to 40 atoms): 81 to 214 s each on 16 vCPUs (AMD EPYC).", "PBEsol relaxation in VASP, 3 runs (40 atoms): 302 to 583 s each on 32 vCPUs (AMD EPYC, Intel Xeon).", "PBEsol forces on displaced atoms in VASP, 7 runs (40 atoms): 1,322 to 3,029 s each on 32 vCPUs (AMD EPYC, Intel Xeon).", "r²SCAN+rVV10 relaxation in VASP (40 atoms): 1,795 s on 32 vCPUs (AMD EPYC).", "PBEsol permittivity and Born charges by perturbation theory in VASP, 2 runs (40 atoms): 3,088 to 9,517 s each on 32 vCPUs (AMD EPYC).", "r²SCAN+rVV10 forces on displaced atoms in VASP, 6 runs (40 atoms): 866 to 2,103 s each on 32 vCPUs (AMD EPYC, Intel Xeon).", "r²SCAN+rVV10 relaxation under constant forces in VASP, 6 runs (40 atoms): 862 to 1,934 s each on 32 vCPUs (AMD EPYC).", "r²SCAN+rVV10 levels on a fine mesh in VASP (40 atoms): 857 s on 32 vCPUs (AMD EPYC).", "PBEsol relaxation under constant forces in VASP, 2 runs (40 atoms): 456 to 803 s each on 32 vCPUs (AMD EPYC, Intel Xeon).", "PBEsol levels on a fine mesh in VASP, 2 runs (40 atoms): 767 to 799 s each on 32 vCPUs (AMD EPYC).", "LDA relaxation in VASP (40 atoms): 1,263 s on 32 vCPUs (AMD EPYC).", "LDA forces on displaced atoms in VASP (40 atoms): 1,559 s on 32 vCPUs (AMD EPYC).", "LDA permittivity and Born charges by perturbation theory in VASP (40 atoms): 1,951 s on 32 vCPUs (AMD EPYC).", "LDA relaxation under constant forces in VASP, 3 runs (40 atoms): 560 to 1,318 s each on 32 vCPUs (AMD EPYC).", "LDA levels on a fine mesh in VASP (40 atoms): 481 s on 32 vCPUs (AMD EPYC).", "HSE06 single point in VASP, 3 runs (20 to 40 atoms): 371 to 1,216 s each on 32 vCPUs (AMD EPYC).", "dielectric-dependent hybrid single point in VASP (40 atoms): 1,030 s on 32 vCPUs (Intel Xeon).", "PBEsol relaxation in VASP, 6 runs (20 atoms): 125 to 316 s each on 16 vCPUs (AMD EPYC, Intel Xeon).", "PBEsol forces on displaced atoms in VASP, 4 runs (20 atoms): 767 to 1,289 s each on 16 vCPUs (AMD EPYC).", "r²SCAN+rVV10 relaxation in VASP, 3 runs (20 atoms): 293 to 1,237 s each on 16 vCPUs (AMD EPYC).", "PBEsol permittivity and Born charges by perturbation theory in VASP, 2 runs (20 atoms): 1,120 to 1,308 s each on 16 vCPUs (AMD EPYC, Intel Xeon).", "r²SCAN+rVV10 forces on displaced atoms in VASP, 5 runs (20 atoms): 593 to 859 s each on 16 vCPUs (AMD EPYC).", "LDA relaxation in VASP, 2 runs (20 atoms): 174 to 856 s each on 16 vCPUs (AMD EPYC, Intel Xeon).", "LDA forces on displaced atoms in VASP, 3 runs (20 atoms): 135 to 547 s each on 16 vCPUs (AMD EPYC).", "PBEsol levels on a fine mesh in VASP, 2 runs (20 atoms): 176 to 291 s each on 16 vCPUs (AMD EPYC)."]}